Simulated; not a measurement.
{"material": "F-43m BAs(111)B on P-31m InSiTe₃(0001)", "family": "junctions of semiconductors and insulators", "design": {"substrate": "InSiTe3", "film": "BAs", "fit": 1}, "method": "One abrupt interface between two stoichiometric slabs in vacuum, at 0 K, with the film strained to the substrate. Indices are on the axes of each space group's standard setting. Each crystal was relaxed beforehand in r²SCAN+rVV10 in VASP. The learned potential PET-MAD ranked its faces and endings, and with D3 chose the arrangement, and but for magnetic metals and some other magnets set the film's thinning and inner displacements and each slab's far face, which DFT holds as they are. r²SCAN+rVV10 in our DFT code (PAW, 480 eV, dipole correction) relaxed up to 6 Å on each side of the interface, and the same atoms of each slab alone, for up to three pairs of endings. The values are those of the pair with the highest work of separation less the cost of its two cuts, which is the potential's. Band edges are those of the unstrained bulk crystals in HSE06, plus any spin–orbit shift, lined up by the atoms' potentials in each slab's middle, and followed to the interface along any field there. The spin–orbit shifts of InSiTe₃ are HSE06's own, on that build. They're how far the whole zone's edges move, against the mean potential, when the coupling is turned on. The spin–orbit shifts of BAs are from r²SCAN in VASP. A bare slab's levels follow its field only until a band edge reaches the Fermi level, but the dipole follows it all the way, as the joined cell's levels do.", "check_against_measurements": {"summary": "The valence offsets were compared with published measurements on 103 pairs, whatever face was measured, and the conduction offsets on 40, many of them derived from measured gaps. They were 0.91 and 0.93 eV off (root mean square). Half of the valence offsets were within 0.38 eV, but 19 missed by over 1 eV, and the worst by 3.9 eV. Sorted afterwards, those with a face that is said to be made neutral by a partly filled plane, or with a warning of a field, did no better than predicting no change, and those with a gap of over 6 eV were about 1.2 eV off. The work and the dipole are unchecked. About a fifth of the library was added after this comparison: most of its magnets, ordered alloys and semimetals, every crystal of over 24 atoms, and those with Pr, Nd or a noble gas.", "properties": {"valence offset": {"bar": "missed, with a mean error in a change of 0.92 eV, against a bar of 0.35 and 1.76 for predicting no change", "least_change_taken_as_resolved": "0.95 eV"}, "conduction offset": {"bar": "missed, with a mean error in a change of 0.70 eV, against a bar of 0.35 and 1.42 for predicting no change", "least_change_taken_as_resolved": "0.95 eV"}}}, "known_limit": "Our DFT code often warns that a k-mesh, which is shifted off Γ, lacks the crystal's symmetry. For 107 bulk crystals with that warning, the HSE06 gaps were within 0.1 eV of VASP's. Its effect on the slabs is untested.", "warnings": ["Nothing tests how far the two crystals would react in time, or whether this interface could be grown. Other faces, endings or oxygen contents can give very different values."], "caution": "Some of these results are doubtful; see the notes after them.", "substrate": {"formula": "InSiTe3", "space_group": "P-31m", "lattice_lengths_A": [7.08, 7.08, 7.206], "face": "(0001)", "cells_in_the_ending": 1, "outer_planes_before_relaxing": "Te₃, Si at 0.7 Å, In₂ at 1.9 Å", "on_the_relaxed_bare_face": "each element's outermost atom lies at a depth of 0.0 Å for Te, 0.7 Å for Si and 1.9 Å for In", "hse06_gap_eV": 0.79, "r2scan_rvv10_gap_without_spin_orbit_coupling_eV": 0.67, "spin_orbit_coupling_included": true, "bare_ionisation_energy_eV": 5.4, "bare_electron_affinity_eV": 4.6}, "film": {"formula": "BAs", "space_group": "F-43m", "lattice_lengths_A": [4.78, 4.78, 4.78], "face": "(111)B", "cells_in_the_ending": 4, "outer_planes_before_relaxing": "As₃, B₄ at 0.7 Å, As₄ at 2.8 Å", "on_the_relaxed_bare_face": "each element's outermost atom lies at a depth of 0.0 Å for As and 1.0 Å for B", "note": "The lattice lengths are the unstrained crystal's, and the bare levels the strained film's.", "hse06_gap_eV": 1.75, "r2scan_rvv10_gap_without_spin_orbit_coupling_eV": 1.34, "spin_orbit_coupling_included": true, "bare_ionisation_energy_eV": null, "bare_electron_affinity_eV": null}, "fit": "4 cells of BAs(111)B on 1 of InSiTe₃(0001), with [1-10] along [11-20], in 43.4 Å² and 104 atoms; the film is strained by +4.7% and +4.7% in the plane and −1.0% along its normal", "values": {"valence_offset_eV": 0.14, "conduction_offset_eV": 1.09, "work_of_separation_J_per_m2": 0.47, "shortest_distance_across_A": 3.5, "interface_dipole_eV": 0.43, "alignment": "between types I and II, as the two valence edges are nearly level"}, "standard_errors": {}, "definitions": {"valence_offset_eV": "The film's valence edge less the substrate's.", "conduction_offset_eV": "The film's conduction edge less the substrate's.", "work_of_separation_J_per_m2": "The energy to part the interface into two relaxed slabs, with the film still strained.", "shortest_distance_across_A": "The shortest distance between an atom of the substrate and one of the film.", "interface_dipole_eV": "How far joining raises the film's levels against the substrate's, from where a common vacuum level puts them."}, "search": ["the learned potential PET-MAD, with D3's dispersion, relaxed 32 placings of 2 pairs of endings, and has a work of separation of 0.38 J/m² for this one", "InSiTe₃ ends, before relaxing and in one cell of its face, in Te₃, Si at 0.7 Å, In₂ at 1.9 Å", "BAs(111)B is made neutral by a partly filled outer plane, and ends, before relaxing and in 4 cells of its face, in As₃, B₄ at 0.7 Å, As₄ at 2.8 Å"], "other_endings": ["in the same DFT with BAs ending in B, As₄ at 2.1 Å, B₄ at 2.8 Å, which ranks 0.03 J/m² behind: valence offset −0.06 eV, conduction offset +0.90 eV, dipole +0.16 eV and work of separation 0.33 J/m², with a bare ionisation energy of 5.63 eV for BAs and B–Si nearest across (its joined cell's furthest atom, of Te, moved 0.71 Å; less sure, for a field in a slab, next to no gap in the joined cell, states deep in a bare slab's gap, a rearranged bare slab and the start of a reaction or of mixing)"], "bonding": "shortest distance across 3.50 Å (As–Te, the film's atom first); contacts within 1.17 times their covalent radii and 0.7 Å of both atoms' shortest: none", "structure": {"cell_A": [[7.08, 0.0, 0.0], [-3.54, 6.131, 0.0], [0.0, 0.0, 64.0]], "symbols": "Te Te Te Si In In Si Te Te Te Te Te Te Si In In Si Te Te Te Te Te Te Si In In Si Te Te Te Te Te Te Si In In Si Te Te Te As B B B B As As As As B B B B As As As As B B B B As As As As B B B B As As As As B B B B As As As As B B B B As As As As B B B B As As As As B B B B As As As", "substrate_atoms": 40, "positions_from_the_learned_potential_A": [[4.74, 4.05, 7.11], [1.2, 2.07, 7.11], [1.14, 6.13, 7.11], [3.54, 6.13, 7.85], [0.0, 4.09, 9.0], [3.54, 2.05, 9.0], [0.0, 0.0, 10.15], [-1.2, 2.08, 10.89], [2.34, 4.05, 10.89], [2.4, -0.0, 10.89], [-2.34, 4.05, 14.3], [1.2, 2.08, 14.3], [1.14, 6.13, 14.3], [0.0, 0.0, 15.04], [0.0, 4.09, 16.2], [3.54, 2.04, 16.2], [0.0, 0.0, 17.35], [-1.2, 2.08, 18.09], [2.34, 4.05, 18.09], [2.4, -0.0, 18.09], [-2.34, 4.05, 21.5], [1.2, 2.08, 21.5], [1.14, 6.13, 21.5], [0.0, 0.0, 22.25], [0.0, 4.09, 23.4], [3.54, 2.04, 23.4], [0.0, 0.0, 24.56], [-1.2, 2.08, 25.3], [2.34, 4.05, 25.3], [2.4, -0.0, 25.3], [-2.34, 4.08, 28.62], [1.21, 2.1, 28.61], [4.68, 0.03, 28.61], [0.0, 0.03, 29.35], [-0.02, 4.14, 30.5], [3.51, 2.06, 30.51], [0.01, 0.03, 31.64], [5.86, 2.1, 32.34], [2.31, 4.09, 32.36], [2.37, 0.02, 32.46], [4.05, 5.16, 56.89], [-1.49, 4.27, 55.35], [2.52, 4.27, 55.35], [4.05, 1.07, 55.07], [0.52, 0.8, 55.35], [2.29, 2.09, 54.87], [5.82, 2.09, 54.87], [4.06, 5.16, 54.28], [0.51, 5.17, 54.87], [5.83, 2.1, 52.67], [2.27, 2.1, 52.67], [0.51, 5.14, 52.67], [4.05, 5.16, 52.31], [2.3, 0.06, 51.92], [5.8, 0.06, 51.92], [4.05, 3.09, 51.92], [0.51, 3.12, 51.98], [5.82, 0.05, 49.86], [2.28, 0.05, 49.86], [0.51, 3.11, 49.86], [4.05, 3.11, 49.86], [-1.26, 4.14, 49.2], [2.28, 4.14, 49.2], [4.05, 1.07, 49.2], [0.51, 1.07, 49.2], [2.28, 4.14, 47.13], [-1.26, 4.14, 47.13], [0.51, 1.07, 47.13], [4.05, 1.07, 47.13], [5.82, 2.09, 46.47], [2.28, 2.09, 46.47], [0.51, 5.16, 46.47], [4.05, 5.16, 46.47], [2.28, 2.09, 44.4], [5.82, 2.09, 44.4], [4.05, 5.16, 44.4], [0.51, 5.16, 44.4], [5.82, 0.05, 43.74], [2.28, 0.05, 43.74], [0.51, 3.12, 43.74], [4.05, 3.12, 43.74], [2.28, 0.05, 41.66], [5.82, 0.05, 41.66], [4.05, 3.11, 41.66], [0.51, 3.11, 41.66], [2.28, 4.14, 41.0], [-1.26, 4.14, 41.0], [0.51, 1.07, 41.0], [4.05, 1.07, 41.0], [-1.26, 4.13, 38.88], [2.28, 4.14, 39.03], [4.05, 1.07, 38.88], [0.5, 1.07, 38.88], [2.27, 2.14, 38.25], [5.81, 2.1, 38.24], [4.0, 5.14, 38.25], [0.55, 5.14, 38.25], [5.81, 2.1, 36.19], [2.27, 3.03, 36.36], [1.31, 4.69, 36.37], [3.23, 4.69, 36.37], [5.81, 0.08, 35.29], [4.07, 3.11, 35.29], [0.47, 3.1, 35.28]], "relaxed_positions_A": [[4.74, 4.05, 7.11], [1.2, 2.07, 7.11], [1.14, 6.13, 7.11], [3.54, 6.13, 7.85], [0.0, 4.09, 9.0], [3.54, 2.05, 9.0], [0.0, 0.0, 10.15], [-1.2, 2.08, 10.89], [2.34, 4.05, 10.89], [2.4, 0.0, 10.89], [-2.34, 4.05, 14.3], [1.2, 2.08, 14.3], [1.14, 6.13, 14.3], [0.0, 0.0, 15.04], [0.0, 4.09, 16.2], [3.54, 2.04, 16.2], [0.0, 0.0, 17.35], [-1.2, 2.08, 18.09], [2.34, 4.05, 18.09], [2.4, 0.0, 18.09], [-2.34, 4.05, 21.5], [1.2, 2.08, 21.5], [1.14, 6.13, 21.5], [0.0, 0.0, 22.25], [0.0, 4.09, 23.4], [3.54, 2.04, 23.4], [0.0, 0.0, 24.56], [-1.2, 2.08, 25.3], [2.34, 4.05, 25.3], [2.4, 0.0, 25.3], [-2.32, 4.05, 28.73], [1.22, 2.08, 28.72], [4.69, 0.01, 28.71], [0.01, 0.0, 29.45], [-0.01, 4.13, 30.62], [3.5, 2.02, 30.63], [0.01, -0.01, 31.76], [5.86, 2.07, 32.46], [2.31, 4.06, 32.5], [2.38, 0.0, 32.6], [4.04, 5.16, 56.85], [-1.5, 4.27, 55.31], [2.5, 4.27, 55.31], [4.04, 1.08, 55.02], [0.5, 0.81, 55.3], [2.28, 2.1, 54.83], [5.8, 2.1, 54.83], [4.04, 5.17, 54.23], [0.5, 5.17, 54.83], [5.82, 2.11, 52.63], [2.25, 2.1, 52.63], [0.5, 5.15, 52.63], [4.03, 5.16, 52.26], [2.29, 0.07, 51.88], [5.78, 0.07, 51.88], [4.03, 3.1, 51.88], [0.5, 3.12, 51.94], [5.8, 0.05, 49.82], [2.26, 0.05, 49.82], [0.49, 3.12, 49.82], [4.03, 3.12, 49.82], [-1.28, 4.14, 49.16], [2.26, 4.14, 49.16], [4.03, 1.08, 49.16], [0.49, 1.08, 49.16], [2.26, 4.14, 47.09], [-1.28, 4.14, 47.09], [0.49, 1.08, 47.09], [4.03, 1.08, 47.09], [5.8, 2.1, 46.42], [2.26, 2.1, 46.42], [0.49, 5.16, 46.42], [4.03, 5.16, 46.42], [2.26, 2.1, 44.35], [5.8, 2.1, 44.35], [4.03, 5.16, 44.35], [0.49, 5.16, 44.35], [5.8, 0.05, 43.69], [2.26, 0.05, 43.69], [0.49, 3.12, 43.69], [4.03, 3.12, 43.69], [2.26, 0.05, 41.62], [5.8, 0.05, 41.62], [4.03, 3.12, 41.62], [0.49, 3.12, 41.62], [2.26, 4.14, 40.96], [-1.28, 4.14, 40.96], [0.49, 1.08, 40.96], [4.03, 1.08, 40.96], [-1.28, 4.14, 38.86], [2.26, 4.14, 38.94], [4.04, 1.08, 38.86], [0.48, 1.08, 38.86], [2.26, 2.12, 38.22], [5.8, 2.1, 38.22], [4.01, 5.15, 38.22], [0.51, 5.15, 38.22], [5.8, 2.1, 36.19], [2.26, 2.87, 36.29], [1.16, 4.77, 36.29], [3.36, 4.78, 36.29], [5.79, 0.1, 35.37], [4.07, 3.1, 35.37], [0.45, 3.09, 35.37]], "largest_force_eV_per_A": 0.043}, "notes_on_the_results": {"warnings": ["The slab of BAs carries a field, by which its levels are put 0.26 eV higher at the interface than in its middle. The values are less sure for that.", "In the slab of BAs, the elements' potentials have shifted from the bulk's by amounts that differ by 0.36 eV, and their mean places its edges.", "Alone, the slab of BAs has states deep in its gap, as a face that isn't fully reconstructed does. Its bare levels, the dipole and the work may therefore be far from a real surface's, and so may the line-up where the crystals hardly bond.", "The comparison with measurements had no search of the whole zone, and took every spin–orbit shift from r²SCAN, so it doesn't test how the edges of InSiTe₃ are found here."], "why_null": "Values of bare_ionisation_energy_eV and bare_electron_affinity_eV that aren't known to be sound are left out."}, "run_times": ["structure search with the learned potential PET-MAD and D3 (104 atoms): 397 s on 16 vCPUs (AMD EPYC).", "r²SCAN+rVV10 potentials and edges of a bulk crystal in our DFT code, 2 runs (2 to 10 atoms): 4 to 5 s each on 16 vCPUs (AMD EPYC).", "HSE06 band edges of a bulk crystal in our DFT code, 2 runs (2 to 10 atoms): 8 to 15 s each on 16 vCPUs (AMD EPYC, Intel Xeon).", "r²SCAN+rVV10 relaxation of a slab in our DFT code, 5 runs (40 to 104 atoms): 100 to 1,096 s each on 16 vCPUs (AMD EPYC).", "r²SCAN+rVV10 single point of a slab in our DFT code, 5 runs (40 to 104 atoms): 27 to 137 s each on 16 vCPUs (AMD EPYC).", "HSE06 band edges of InSiTe₃, at listed points and over the zone, in our DFT code (10 atoms): 36 s on 16 vCPUs (Intel Xeon).", "HSE06 band edges of InSiTe₃ over the zone, without and with spin–orbit coupling, each started from r²SCAN, in our DFT code (10 atoms): 193 s on 16 vCPUs (Intel Xeon).", "HSE06 band edges of BAs, at listed points and over the zone, in our DFT code (2 atoms): 9 s on 16 vCPUs (AMD EPYC)."]}